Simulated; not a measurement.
{"material": "Pm-3m RuAl(110) on Cmc2₁ BaZnF₄(010)", "family": "metals on semiconductors and insulators", "design": {"substrate": "BaZnF4", "film": "RuAl", "fit": 1}, "method": "One abrupt interface between two stoichiometric slabs in vacuum, at 0 K, with the film strained to the substrate. Indices are on the axes of each space group's standard setting. Each crystal was relaxed beforehand in r²SCAN+rVV10 in VASP. The learned potential PET-MAD ranked its faces and endings, and with D3 chose the arrangement, and but for magnetic metals and some other magnets set the film's thinning and inner displacements and each slab's far face, which DFT holds as they are. r²SCAN+rVV10 in our DFT code (PAW, 480 eV, dipole correction) relaxed up to 6 Å on each side of the interface, and the same atoms of each slab alone, for up to three pairs of endings. The values are those of the pair with the highest work of separation less the cost of its two cuts, which is the potential's less what the bare slabs gain in DFT. Band edges are those of the unstrained bulk crystals in HSE06, plus any spin–orbit shift from r²SCAN in VASP, lined up by the atoms' potentials in each slab's middle, and followed to the interface along any field there.", "check_against_measurements": {"summary": "The barriers were compared with published measurements on 249 pairs, whatever face was measured and with a pair's two barriers related by its measured gap, and were 0.45 eV off for electrons and 0.53 for holes (root mean square), with the largest misses on wide gaps. Their differences between two substrates under one metal beat predicting none, though for electrons only narrowly without the gaps of over 5 eV, but those between two metals on one substrate didn't: they were 0.44 eV off against 0.38, though 70% of those measured at 0.2 eV or more had the right sign. The works were compared with those of 62 pairs, mostly from liquid drops on ceramics or glass and then raised by 28% (the median by which the solid metals' calculated surface energies exceed their liquids' measured surface tensions), and were 0.76 J/m² too high on average, most of all on nitrides, SiC and diamond, and their differences were worse than predicting none (1.04 against 0.54 J/m²). The dipole is unchecked. Where two metals' barriers were calculated to differ by 0.65 eV or more, the measured difference was typically a third of that, so a ranking of metals is the calculation's, and may not hold in real contacts. The 25 electron barriers that were calculated at 0.6 eV or less, with 1.5 eV or more for holes, were 0.5 eV too low on average. About a fifth of the library was added after this comparison: most of its magnets, ordered alloys and semimetals, every crystal of over 24 atoms, and those with Pr, Nd or a noble gas. Eleven electron barriers with those metals, seven of them Cr's, were then 0.77 eV off, or 0.43 without Cr on BN, which was 2.2 eV too low. Three more were stopped unfinished.", "properties": {"electron barrier": {"bar": "missed, with an error in a change of substrate of 0.63 eV, against a bar of 0.40 and 1.31 for predicting no change", "least_change_taken_as_resolved": "0.65 eV"}, "hole barrier": {"bar": "missed, with an error in a change of substrate of 0.80 eV, against a bar of 0.40 and 1.71 for predicting no change", "least_change_taken_as_resolved": "0.8 eV"}}, "failed": {"a barrier's change between two metals on one substrate": "an error of 0.44 eV, against a bar of 0.40 and 0.38 for predicting no change", "work of separation": "an error in a change of 1.04 J/m², against a bar of 0.45 and 0.54 for predicting no change"}}, "known_limit": "Against measurements of liquid metals on crystals with a gap, this method's works of separation did worse than predicting no change. They are those of ideal, clean faces, and can be many times the measured ones, above all on diamond, SiC and nitrides. Our DFT code often warns that a k-mesh, which is shifted off Γ, lacks the crystal's symmetry. For 107 bulk crystals with that warning, the HSE06 gaps were within 0.1 eV of VASP's. Its effect on the slabs is untested.", "warnings": ["Nothing tests how far the two crystals would react in time, or whether this interface could be grown. Other faces, endings or oxygen contents can give very different values."], "substrate": {"formula": "BaZnF4", "space_group": "Cmc2_1", "lattice_lengths_A": [4.213, 14.326, 5.765], "face": "(010)", "cells_in_the_ending": 1, "outer_planes_before_relaxing": "F, F at 0.4 Å, Ba at 0.8 Å, ZnF at 1.7 Å", "on_the_relaxed_bare_face": "each element's outermost atom lies at a depth of 0.0 Å for F, 0.9 Å for Ba and 1.4 Å for Zn", "hse06_gap_eV": 7.17, "r2scan_rvv10_gap_without_spin_orbit_coupling_eV": 5.39, "spin_orbit_coupling_included": true, "bare_ionisation_energy_eV": 9.11, "bare_electron_affinity_eV": 1.94}, "film": {"formula": "RuAl", "space_group": "Pm-3m", "lattice_lengths_A": [2.979, 2.979, 2.979], "face": "(110)", "cells_in_the_ending": 1, "outer_planes_before_relaxing": "RuAl, RuAl at 2.1 Å", "on_the_relaxed_bare_face": "each element's outermost atom lies at a depth of 0.0 Å for Al and 0.0 Å for Ru", "note": "The lattice lengths are the unstrained crystal's, and the bare levels the strained film's.", "bare_work_function_eV": 4.83}, "fit": "2 cells of RuAl(110) on 1 of BaZnF₄(010), with [1-10] along [100], in 24.3 Å² and 60 atoms; the film is strained by +0.0% and −3.2% in the plane and +1.5% along its normal", "values": {"electron_barrier_eV": 1.7, "hole_barrier_eV": 5.47, "work_of_separation_J_per_m2": 0.55, "shortest_distance_across_A": 1.99, "interface_dipole_eV": 1.19}, "standard_errors": {}, "definitions": {"electron_barrier_eV": "The substrate's conduction edge less the Fermi level.", "hole_barrier_eV": "The Fermi level less the substrate's valence edge.", "work_of_separation_J_per_m2": "The energy to part the interface into two relaxed slabs, with the film still strained.", "shortest_distance_across_A": "The shortest distance between an atom of the substrate and one of the film.", "interface_dipole_eV": "How far joining raises the film's levels against the substrate's, from where a common vacuum level puts them."}, "search": ["the learned potential PET-MAD, with D3's dispersion, relaxed 32 placings, and has a work of separation of 0.84 J/m² for this one", "BaZnF₄ ends, before relaxing and in one cell of its face, in F, F at 0.4 Å, Ba at 0.8 Å, ZnF at 1.7 Å", "RuAl ends, before relaxing and in one cell of its face, in RuAl, RuAl at 2.1 Å"], "other_endings": [], "bonding": "shortest distance across 1.99 Å (Al–F, the film's atom first); contacts within 1.17 times their covalent radii and 0.7 Å of both atoms' shortest: Al–F 4.1 per nm² at 1.99 Å, Ru–Ba 4.1 per nm² at 3.27 Å", "structure": {"cell_A": [[4.213, 0.0, 0.0], [0.0, 5.765, 0.0], [0.0, 0.0, 46.08]], "symbols": "F F Ba Zn F F F F Zn Ba F F F F Ba Zn F F F F Zn Ba F F F F Ba Zn F F F F Zn Ba F F Ru Al Ru Al Ru Al Ru Al Ru Al Ru Al Ru Al Ru Al Ru Al Ru Al Ru Al Ru Al", "substrate_atoms": 36, "positions_from_the_learned_potential_A": [[2.1, 4.34, 6.69], [2.11, 1.53, 7.11], [4.21, 2.94, 7.63], [2.11, 5.64, 8.12], [0.0, 5.59, 8.38], [2.11, 3.82, 9.21], [2.11, 0.86, 9.87], [0.0, 2.65, 10.61], [2.11, 2.68, 10.81], [4.21, 5.75, 11.59], [2.11, 4.24, 11.98], [2.11, 1.48, 12.38], [0.0, 4.36, 13.81], [4.21, 1.35, 14.21], [2.11, 2.87, 14.6], [4.21, 5.56, 15.4], [2.11, 5.52, 15.57], [4.21, 3.7, 16.28], [0.0, 0.81, 17.08], [2.11, 2.64, 17.79], [0.0, 2.67, 17.96], [2.11, 5.75, 18.75], [4.21, 4.24, 19.14], [4.21, 1.48, 19.55], [2.11, 4.36, 20.97], [2.11, 1.35, 21.38], [4.21, 2.9, 21.66], [2.1, 5.56, 22.53], [4.21, 5.52, 22.75], [2.11, 3.77, 23.55], [2.11, 0.84, 24.23], [0.01, 2.6, 25.07], [2.11, 2.63, 25.16], [0.0, 5.59, 25.74], [2.11, 4.17, 26.37], [2.11, 1.35, 26.73], [2.1, 5.66, 39.39], [4.21, 1.34, 39.38], [4.21, 5.66, 37.27], [2.11, 1.34, 37.29], [2.11, 5.66, 35.16], [4.21, 1.34, 35.15], [0.0, 5.66, 33.03], [2.11, 1.34, 33.03], [2.11, 5.67, 30.88], [0.0, 1.34, 30.96], [0.0, 5.65, 28.91], [2.11, 1.34, 28.64], [2.1, 2.78, 39.39], [4.21, 4.22, 39.38], [4.21, 2.78, 37.27], [2.11, 4.22, 37.29], [2.11, 2.78, 35.16], [4.21, 4.22, 35.15], [0.0, 2.78, 33.04], [2.11, 4.22, 33.02], [2.11, 2.77, 30.87], [0.0, 4.21, 30.96], [0.0, 2.78, 28.88], [2.11, 4.22, 28.72]], "relaxed_positions_A": [[2.1, 4.34, 6.69], [2.11, 1.53, 7.11], [4.21, 2.94, 7.63], [2.11, 5.64, 8.12], [0.0, 5.59, 8.38], [2.11, 3.82, 9.21], [2.11, 0.86, 9.87], [0.0, 2.65, 10.61], [2.11, 2.68, 10.81], [4.21, 5.75, 11.59], [2.11, 4.24, 11.98], [2.11, 1.48, 12.38], [0.0, 4.36, 13.81], [4.21, 1.35, 14.21], [2.11, 2.87, 14.6], [4.21, 5.56, 15.4], [2.11, 5.52, 15.57], [4.21, 3.7, 16.28], [0.0, 0.81, 17.08], [2.11, 2.64, 17.79], [0.0, 2.67, 17.96], [2.11, 5.75, 18.75], [4.21, 4.24, 19.14], [4.21, 1.48, 19.55], [2.11, 4.36, 20.97], [2.11, 1.35, 21.38], [4.21, 2.86, 21.78], [2.11, 5.55, 22.55], [4.21, 5.52, 22.74], [2.11, 3.69, 23.42], [2.11, 0.84, 24.23], [0.0, 2.59, 24.94], [2.11, 2.65, 25.12], [0.0, 5.69, 25.82], [2.11, 4.29, 26.1], [2.11, 1.47, 26.76], [2.11, 5.74, 39.62], [4.21, 1.41, 39.61], [4.21, 5.73, 37.49], [2.11, 1.41, 37.51], [2.11, 5.74, 35.39], [4.21, 1.41, 35.37], [0.0, 5.74, 33.26], [2.11, 1.41, 33.24], [2.11, 5.76, 31.09], [0.0, 1.43, 31.18], [0.0, 5.73, 29.09], [2.11, 1.43, 28.75], [2.11, 2.85, 39.62], [4.21, 4.3, 39.61], [4.21, 2.85, 37.49], [2.11, 4.29, 37.51], [2.11, 2.85, 35.39], [4.21, 4.29, 35.37], [0.0, 2.86, 33.26], [2.11, 4.3, 33.22], [2.11, 2.83, 31.1], [0.0, 4.29, 31.19], [0.0, 2.87, 29.06], [2.11, 4.3, 28.98]], "largest_force_eV_per_A": 0.057}, "run_times": ["structure search with the learned potential PET-MAD and D3 (60 atoms): 106 s on 16 vCPUs (AMD EPYC).", "r²SCAN+rVV10 potentials and edges of a bulk crystal in our DFT code (12 atoms): 6 s on 16 vCPUs (AMD EPYC).", "HSE06 band edges of a bulk crystal in our DFT code (12 atoms): 31 s on 16 vCPUs (Intel Xeon).", "r²SCAN+rVV10 relaxation of a slab in our DFT code, 3 runs (24 to 60 atoms): 34 to 272 s each on 16 vCPUs (Intel Xeon).", "r²SCAN+rVV10 single point of a slab in our DFT code, 3 runs (24 to 60 atoms): 28 to 163 s each on 16 vCPUs (AMD EPYC, Intel Xeon)."]}